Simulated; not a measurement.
{"formula": "Ba4BiSbO8", "space_group": "Cmmm", "property": "orbital make-up of the electronic states", "method": {"name": "r²SCAN, with Löwdin's projections of the states", "program": "our DFT code", "known_error": "In our tests on 61 crystals, our DFT code and VASP agreed within 0.05 eV on a centre and 1 point on a share nine times in ten, but another choice of orbitals often changes a share by 10 to 60% of itself, and typically moves a centre by 0.1 eV, or by 0.3 for an early metal's d and 0.7 for a metal's p."}, "notes": ["Our DFT code projects the states on free atoms' orbitals, made orthogonal by Löwdin's method, and our own script averages over energy, so counts and shares are approximate.", "A shell's centre is the mean energy of the middle 80% of its filled states, over all its element's atoms, and its marks are the means around their 10% and 90% points. Its count includes its share of the bonds, so a formally empty shell has one too.", "What a shell has below the lowest energy that is counted, as in the 2s bands of N, O and F, is left out, so its count can be short.", "Energies are from the valence-band top, and states are counted down to −12 eV, or −17 for Ba 5p, Bi 6s and Sb 5s. A shell may have gaps between its marks, so its centre is a mean and needn't be a level. Weight in a distant band can pull a mark far out, and the centre too.", "The shares of the highest filled and the lowest empty state are means over any states that are degenerate with them. Those within 0.3 eV can differ, since a flatter band nearby can outweigh that state.", "The rest of the states lies in shells that aren't named, such as most elements' outer s, or in no orbital, as between the atoms. Most metals' empty p shells aren't projected on, so their neighbours' counts and shares take in part of that weight.", "The empty d shell of Ba is projected on for the shares, and not for the counts.", "The d shell of Ba is wide enough to take in part of the neighbours' states, so its weight in the filled states can be too high.", "These states are calculated without spin–orbit coupling, which would split Ba 5p, Bi 6p and Sb 5p.", "The remaining notes are on the crystal's structure and ground state.", "With spin–orbit coupling a gap in r²SCAN is usually too narrow, so it needn't be nearer the real one than the gap without."], "values": {"filled_shells": {"Ba 5p": {"electrons_per_atom": 5.9, "centre_eV": -12.39, "lower_mark_eV": -12.8, "upper_mark_eV": -11.6}, "Bi 6s": {"electrons_per_atom": 1.7, "centre_eV": -8.33, "lower_mark_eV": -11.4, "upper_mark_eV": -0.4}, "Bi 6p": {"electrons_per_atom": 1.3, "centre_eV": -4.66, "lower_mark_eV": -7.4, "upper_mark_eV": -2.9}, "Sb 5s": {"electrons_per_atom": 0.7, "centre_eV": -8.89, "lower_mark_eV": -11.0, "upper_mark_eV": -6.1}, "Sb 5p": {"electrons_per_atom": 1.0, "centre_eV": -5.53, "lower_mark_eV": -7.0, "upper_mark_eV": -3.9}, "O 2p": {"electrons_per_atom": 5.2, "centre_eV": -2.97, "lower_mark_eV": -5.5, "upper_mark_eV": -1.8}}, "shares_within_0.3_eV_of_the_valence_band_top_percent": {"O 2p": 70, "Bi 6s": 20, "Ba 5d": 4, "Sb 5p": 1, "the rest": 5}, "shares_within_0.3_eV_of_the_conduction_band_bottom_percent": {"Bi 6p": 29, "O 2p": 23, "Sb 5s": 21, "Ba 5d": 8, "Sb 5p": 1, "the rest": 18}, "shares_of_the_highest_filled_state_percent": {"O 2p": 70, "Bi 6s": 22, "Ba 5d": 4, "the rest": 4}, "shares_of_the_lowest_empty_state_percent": {"Bi 6p": 27, "O 2p": 23, "Sb 5s": 22, "Ba 5d": 7, "the rest": 21}}, "structure": {"cell": {"a": 6.031, "b": 13.495, "c": 6.089}, "sites": [["Ba", "4i", 0, 0.355, 0], ["Ba", "4j", 0, 0.1482, 0.5], ["Bi", "2a", 0, 0, 0], ["Sb", "2c", 0.5, 0, 0.5], ["O", "4i", 0, 0.1721, 0], ["O", "4j", 0, 0.3488, 0.5], ["O", "8o", 0.2647, 0, 0.2723]], "relaxed_in": "r²SCAN", "starting_structure": "a guess, made by putting other elements into another crystal's structure, and relaxing or resizing it with learned potentials"}, "ground_state": {"method": "r²SCAN", "program": "our DFT code", "energy_above_hull_meV_per_atom": 5, "magnetic_order": "none"}, "notes_on_the_results": {"notes": ["The highest energy at which Ba 5p holds most of the states is −11.77 eV, and the next band begins 0.50 eV above that.", "The remaining notes are on the crystal's structure and ground state.", "Without spin–orbit coupling, a wide gap in r²SCAN of an oxide of Bi is typically within about 10% of the measured edge of absorption."]}, "run_times": {"this_property": ["Our DFT code, r²SCAN single point with density of states, 2 runs (14 atoms, 100 k-points, 900-point k-mesh for the density of states): 26 s each on 16 vCPUs (AMD EPYC).", "Of these, the runs added for the analysis of the shells (methods run: r²SCAN) used 6.9 vCPU-minutes.", "Of these, the runs added for the analysis of the band edges (methods run: r²SCAN) used 6.9 vCPU-minutes.", "A calculation may also rest on runs that weren't added for it."]}}